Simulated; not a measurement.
{"material": "F-43m BP(110) on Fd-3m La₂Zr₂O₇(110)", "family": "junctions of semiconductors and insulators", "design": {"substrate": "La2Zr2O7", "film": "BP", "fit": 1}, "method": "One abrupt interface between two stoichiometric slabs in vacuum, at 0 K, with the film strained to the substrate. Indices are on the axes of each space group's standard setting. Each crystal was relaxed beforehand in r²SCAN+rVV10 in VASP. The learned potential PET-MAD ranked its faces and endings, and with D3 chose the arrangement, and but for magnetic metals and some other magnets set the film's thinning and inner displacements and each slab's far face, which DFT holds as they are. r²SCAN+rVV10 in our DFT code (PAW, 480 eV, dipole correction) relaxed up to 6 Å on each side of the interface, and the same atoms of each slab alone, for up to three pairs of endings. The values are those of the pair with the highest work of separation less the cost of its two cuts, which is the potential's less what the bare slabs gain in DFT. Band edges are those of the unstrained bulk crystals in HSE06, plus any spin–orbit shift from r²SCAN in VASP, lined up by the atoms' potentials in each slab's middle, and followed to the interface along any field there.", "check_against_measurements": {"summary": "The valence offsets were compared with published measurements on 103 pairs, whatever face was measured, and the conduction offsets on 40, many of them derived from measured gaps. They were 0.91 and 0.93 eV off (root mean square). Half of the valence offsets were within 0.38 eV, but 19 missed by over 1 eV, and the worst by 3.9 eV. Sorted afterwards, those with a face that is said to be made neutral by a partly filled plane, or with a warning of a field, did no better than predicting no change, and those with a gap of over 6 eV were about 1.2 eV off. The work and the dipole are unchecked. About a fifth of the library was added after this comparison: most of its magnets, ordered alloys and semimetals, every crystal of over 24 atoms, and those with Pr, Nd or a noble gas.", "properties": {"valence offset": {"bar": "missed, with a mean error in a change of 0.92 eV, against a bar of 0.35 and 1.76 for predicting no change", "least_change_taken_as_resolved": "0.95 eV"}, "conduction offset": {"bar": "missed, with a mean error in a change of 0.70 eV, against a bar of 0.35 and 1.42 for predicting no change", "least_change_taken_as_resolved": "0.95 eV"}}}, "known_limit": "Our DFT code often warns that a k-mesh, which is shifted off Γ, lacks the crystal's symmetry. For 107 bulk crystals with that warning, the HSE06 gaps were within 0.1 eV of VASP's. Its effect on the slabs is untested.", "warnings": ["Nothing tests how far the two crystals would react in time, or whether this interface could be grown. Other faces, endings or oxygen contents can give very different values."], "caution": "Some of these results are doubtful; see the notes after them.", "substrate": {"formula": "La2Zr2O7", "space_group": "Fd-3m", "lattice_lengths_A": [10.784, 10.784, 10.784], "face": "(110)", "cells_in_the_ending": 1, "outer_planes_before_relaxing": "O₂, LaZr at 0.3 Å, O₂ at 0.7 Å, La₂Zr₂O₆ at 2.2 Å (the cut goes through a plane of O₄, and leaves it partly filled, with O₂)", "on_the_relaxed_bare_face": "each element's outermost atom lies at a depth of 0.0 Å for O, 0.2 Å for La and 0.3 Å for Zr", "hse06_gap_eV": 5.55, "r2scan_rvv10_gap_without_spin_orbit_coupling_eV": 4.49, "spin_orbit_coupling_included": true, "bare_ionisation_energy_eV": 6.65, "bare_electron_affinity_eV": 1.1}, "film": {"formula": "BP", "space_group": "F-43m", "lattice_lengths_A": [4.527, 4.527, 4.527], "face": "(110)", "cells_in_the_ending": 1, "outer_planes_before_relaxing": "BP, BP at 1.6 Å", "on_the_relaxed_bare_face": "each element's outermost atom lies at a depth of 0.0 Å for P and 0.5 Å for B", "note": "The lattice lengths are the unstrained crystal's, and the bare levels the strained film's.", "hse06_gap_eV": 1.95, "r2scan_rvv10_gap_without_spin_orbit_coupling_eV": 1.38, "spin_orbit_coupling_included": false, "bare_ionisation_energy_eV": 5.86, "bare_electron_affinity_eV": 3.91}, "fit": "6 cells of BP(110) on 1 of La₂Zr₂O₇(110), with [1-1-1] along [1-10], in 82.2 Å² and 278 atoms; the film is strained by −2.8% and −2.8% in the plane and +1.0% along its normal", "values": {"valence_offset_eV": 2.43, "conduction_offset_eV": -1.17, "work_of_separation_J_per_m2": 0.71, "shortest_distance_across_A": 1.42, "interface_dipole_eV": 1.64, "alignment": "straddling (type I), with the lower conduction edge in BP and the higher valence edge in BP"}, "standard_errors": {}, "definitions": {"valence_offset_eV": "The film's valence edge less the substrate's.", "conduction_offset_eV": "The film's conduction edge less the substrate's.", "work_of_separation_J_per_m2": "The energy to part the interface into two relaxed slabs, with the film still strained.", "shortest_distance_across_A": "The shortest distance between an atom of the substrate and one of the film.", "interface_dipole_eV": "How far joining raises the film's levels against the substrate's, from where a common vacuum level puts them."}, "search": ["the learned potential PET-MAD, with D3's dispersion, relaxed 32 placings, and has a work of separation of 0.71 J/m² for this one", "La₂Zr₂O₇ ends, before relaxing and in one cell of its face, in O₂, LaZr at 0.3 Å, O₂ at 0.7 Å, La₂Zr₂O₆ at 2.2 Å (the cut goes through a plane of O₄, and leaves it partly filled, with O₂)", "BP ends, before relaxing and in one cell of its face, in BP, BP at 1.6 Å"], "other_endings": [], "bonding": "shortest distance across 1.42 Å (B–O, the film's atom first); contacts within 1.17 times their covalent radii and 0.7 Å of both atoms' shortest: B–O 1.2 per nm² at 1.42 Å, P–Zr 1.2 per nm² at 2.94 Å, B–La 1.2 per nm² at 3.06 Å, P–La 2.4 per nm² at 3.28–3.35 Å", "structure": {"cell_A": [[7.625, 0.0, 0.0], [0.0, 10.784, 0.0], [0.0, 0.0, 56.0]], "symbols": "O O La Zr O O La La Zr Zr O O O O O O O O O O La La Zr Zr O O O O La La Zr Zr O O O O O O O O O O La La Zr Zr O O O O La La Zr Zr O O O O O O O O O O La La Zr Zr O O O O La La Zr Zr O O O O O O O O O O La La Zr Zr O O O O La La Zr Zr O O O O O O O O La Zr O O B P B P B P B P B P B P B P B P B P B P B P B P B P B P B P B P B P B P B P B P B P B P B P B P B P B P B P B P B P B P B P B P B P B P B P B P B P B P B P B P B P B P B P B P B P B P B P B P B P B P B P B P B P B P B P B P B P B P B P B P B P B P B P B P B P B P B P B P B P B P B P B P B P B P B P B P B P B P B P B P B P B P B P B P", "substrate_atoms": 110, "positions_from_the_learned_potential_A": [[5.93, 8.13, 6.63], [1.7, 8.14, 6.62], [3.81, 9.62, 6.85], [7.62, 9.26, 6.95], [1.49, 0.01, 7.17], [6.13, 0.01, 7.17], [1.93, 6.74, 8.63], [5.7, 6.74, 8.62], [1.81, 1.2, 8.79], [5.82, 1.2, 8.79], [3.81, 8.34, 8.66], [0.0, 5.55, 8.77], [0.0, 2.13, 8.72], [3.81, 0.68, 8.49], [0.0, 8.57, 8.78], [3.81, 5.23, 8.7], [1.6, 10.75, 10.31], [2.25, 2.71, 10.17], [5.37, 2.71, 10.16], [6.03, 10.75, 10.31], [7.62, 4.05, 10.47], [3.81, 9.31, 10.7], [7.62, 9.36, 10.69], [3.81, 4.12, 10.47], [6.03, 8.11, 10.95], [5.38, 5.39, 10.98], [2.24, 5.39, 10.98], [1.6, 8.11, 10.95], [5.72, 1.35, 12.51], [1.91, 1.35, 12.51], [5.72, 6.74, 12.51], [1.91, 6.74, 12.51], [0.0, 2.7, 12.51], [3.81, 0.0, 12.51], [3.81, 7.63, 12.51], [0.0, 5.85, 12.51], [3.81, 3.16, 12.51], [0.0, 10.32, 12.51], [5.39, 5.39, 14.09], [6.05, 8.09, 14.09], [1.58, 8.09, 14.09], [2.23, 5.39, 14.09], [3.81, 9.44, 14.42], [0.0, 4.04, 14.42], [3.81, 4.04, 14.42], [0.0, 9.44, 14.42], [2.23, 2.7, 14.75], [1.58, 0.0, 14.75], [6.05, 0.0, 14.75], [5.39, 2.7, 14.75], [1.91, 6.74, 16.32], [5.72, 6.74, 16.32], [1.91, 1.35, 16.32], [5.72, 1.35, 16.32], [3.81, 8.09, 16.32], [0.0, 5.39, 16.32], [0.0, 2.23, 16.32], [3.81, 0.46, 16.32], [0.0, 8.55, 16.32], [3.81, 4.93, 16.32], [1.58, 0.0, 17.9], [2.23, 2.7, 17.9], [5.39, 2.7, 17.9], [6.05, 0.0, 17.9], [0.0, 4.04, 18.23], [3.81, 9.44, 18.23], [0.0, 9.44, 18.23], [3.81, 4.04, 18.23], [6.05, 8.09, 18.56], [5.39, 5.39, 18.56], [2.23, 5.39, 18.56], [1.58, 8.09, 18.56], [5.72, 1.35, 20.14], [1.91, 1.35, 20.14], [5.72, 6.74, 20.14], [1.91, 6.74, 20.14], [0.0, 2.7, 20.14], [3.81, 0.0, 20.14], [3.81, 7.63, 20.14], [0.0, 5.85, 20.14], [3.81, 3.16, 20.14], [0.0, 10.32, 20.14], [5.37, 5.41, 21.67], [6.08, 8.2, 21.51], [1.6, 8.12, 21.73], [2.27, 5.43, 21.67], [3.93, 9.24, 21.95], [7.56, 4.12, 22.15], [3.83, 4.13, 22.16], [7.61, 9.37, 22.04], [2.19, 2.78, 22.41], [1.6, 0.0, 22.4], [5.98, 0.01, 22.3], [5.39, 2.74, 22.39], [1.96, 6.76, 23.88], [5.69, 6.56, 24.53], [1.78, 1.35, 23.82], [5.79, 1.25, 23.83], [4.11, 8.27, 24.01], [7.61, 5.55, 23.92], [7.57, 2.22, 23.96], [3.78, 1.02, 24.26], [7.41, 8.52, 23.93], [3.84, 5.16, 23.97], [1.47, 0.13, 25.45], [6.05, 10.57, 25.18], [3.67, 9.86, 25.73], [0.12, 9.37, 25.76], [6.46, 7.98, 26.69], [1.88, 8.3, 25.54], [0.84, 2.71, 48.88], [6.65, 2.84, 49.38], [6.08, 2.03, 47.6], [1.63, 3.82, 47.57], [1.0, 2.93, 45.94], [6.7, 2.91, 45.96], [6.08, 2.03, 44.34], [1.62, 3.81, 44.34], [1.0, 2.93, 42.72], [6.71, 2.91, 42.72], [6.08, 2.03, 41.11], [1.62, 3.81, 41.11], [1.0, 2.93, 39.49], [6.71, 2.91, 39.49], [6.08, 2.03, 37.87], [1.62, 3.81, 37.87], [1.0, 2.93, 36.26], [6.71, 2.91, 36.26], [6.08, 2.03, 34.64], [1.62, 3.81, 34.64], [1.0, 2.93, 33.02], [6.71, 2.92, 33.04], [6.1, 2.03, 31.43], [1.63, 3.83, 31.41], [1.01, 2.96, 29.78], [6.72, 2.93, 29.8], [5.95, 1.84, 28.48], [1.58, 3.72, 27.96], [0.84, 8.1, 48.88], [6.65, 8.23, 49.38], [6.08, 7.42, 47.6], [1.63, 9.21, 47.57], [1.0, 8.32, 45.94], [6.7, 8.3, 45.96], [6.08, 7.42, 44.34], [1.62, 9.2, 44.34], [1.0, 8.32, 42.72], [6.71, 8.3, 42.72], [6.08, 7.42, 41.11], [1.62, 9.2, 41.11], [1.0, 8.32, 39.49], [6.71, 8.3, 39.49], [6.08, 7.42, 37.87], [1.62, 9.2, 37.87], [1.0, 8.32, 36.26], [6.71, 8.3, 36.26], [6.08, 7.42, 34.64], [1.62, 9.2, 34.64], [0.99, 8.32, 33.03], [6.7, 8.3, 33.0], [6.07, 7.41, 31.36], [1.61, 9.19, 31.42], [0.96, 8.29, 29.83], [6.68, 8.27, 29.7], [6.08, 7.41, 27.97], [1.56, 9.22, 28.2], [3.38, 0.91, 48.88], [1.57, 1.04, 49.38], [1.0, 0.23, 47.6], [4.17, 2.02, 47.57], [3.54, 1.13, 45.94], [1.62, 1.11, 45.96], [1.0, 0.23, 44.34], [4.16, 2.01, 44.34], [3.54, 1.13, 42.72], [1.62, 1.11, 42.72], [1.0, 0.23, 41.11], [4.16, 2.01, 41.11], [3.54, 1.13, 39.49], [1.62, 1.11, 39.49], [1.0, 0.23, 37.87], [4.16, 2.01, 37.87], [3.54, 1.13, 36.26], [1.62, 1.11, 36.26], [1.0, 0.23, 34.64], [4.16, 2.01, 34.64], [3.55, 1.13, 33.02], [1.63, 1.12, 33.04], [1.01, 0.23, 31.44], [4.18, 2.02, 31.41], [3.57, 1.14, 29.79], [1.67, 1.19, 29.86], [0.88, 0.11, 28.6], [4.14, 1.92, 27.98], [3.38, 6.31, 48.88], [1.57, 6.44, 49.38], [1.0, 5.62, 47.6], [4.17, 7.41, 47.57], [3.54, 6.52, 45.94], [1.62, 6.5, 45.96], [1.0, 5.62, 44.34], [4.16, 7.41, 44.34], [3.54, 6.52, 42.72], [1.62, 6.51, 42.72], [1.0, 5.62, 41.11], [4.16, 7.41, 41.11], [3.54, 6.52, 39.49], [1.62, 6.51, 39.49], [1.0, 5.62, 37.87], [4.16, 7.41, 37.87], [3.54, 6.52, 36.26], [1.62, 6.51, 36.26], [1.0, 5.62, 34.64], [4.16, 7.41, 34.64], [3.54, 6.52, 33.02], [1.62, 6.51, 33.03], [0.99, 5.63, 31.42], [4.15, 7.39, 31.38], [3.52, 6.51, 29.74], [1.61, 6.49, 29.78], [0.83, 5.4, 28.44], [4.1, 7.33, 28.03], [5.93, 9.9, 48.88], [4.11, 10.03, 49.38], [3.54, 9.22, 47.6], [6.71, 0.22, 47.57], [6.08, 10.11, 45.94], [4.16, 10.1, 45.96], [3.54, 9.22, 44.34], [6.71, 0.22, 44.34], [6.08, 10.12, 42.72], [4.16, 10.1, 42.72], [3.54, 9.22, 41.11], [6.71, 0.22, 41.11], [6.08, 10.12, 39.49], [4.16, 10.1, 39.49], [3.54, 9.22, 37.87], [6.71, 0.22, 37.87], [6.08, 10.12, 36.26], [4.16, 10.1, 36.26], [3.54, 9.22, 34.64], [6.71, 0.22, 34.64], [6.08, 10.11, 33.02], [4.17, 10.1, 33.03], [3.54, 9.21, 31.43], [6.71, 0.21, 31.42], [6.1, 10.09, 29.8], [4.18, 10.11, 29.82], [3.4, 8.99, 28.52], [6.72, 0.19, 28.08], [5.93, 4.51, 48.88], [4.11, 4.64, 49.38], [3.54, 3.82, 47.6], [6.71, 5.62, 47.57], [6.08, 4.72, 45.94], [4.16, 4.71, 45.96], [3.54, 3.83, 44.34], [6.71, 5.61, 44.34], [6.08, 4.72, 42.72], [4.16, 4.71, 42.72], [3.54, 3.83, 41.11], [6.71, 5.61, 41.11], [6.08, 4.72, 39.49], [4.16, 4.71, 39.49], [3.54, 3.83, 37.87], [6.71, 5.61, 37.87], [6.08, 4.72, 36.26], [4.16, 4.71, 36.26], [3.54, 3.83, 34.64], [6.71, 5.61, 34.64], [6.08, 4.73, 33.02], [4.17, 4.71, 33.03], [3.55, 3.83, 31.43], [6.7, 5.61, 31.38], [6.08, 4.73, 29.74], [4.17, 4.71, 29.78], [3.39, 3.59, 28.47], [6.64, 5.52, 27.99]], "relaxed_positions_A": [[5.93, 8.13, 6.63], [1.7, 8.14, 6.62], [3.81, 9.62, 6.85], [7.62, 9.26, 6.95], [1.49, 0.01, 7.17], [6.13, 0.01, 7.17], [1.93, 6.74, 8.63], [5.7, 6.74, 8.62], [1.81, 1.2, 8.79], [5.82, 1.2, 8.79], [3.81, 8.34, 8.66], [0.0, 5.55, 8.77], [0.0, 2.13, 8.72], [3.81, 0.68, 8.49], [0.0, 8.57, 8.78], [3.81, 5.23, 8.7], [1.6, 10.75, 10.31], [2.25, 2.71, 10.17], [5.37, 2.71, 10.16], [6.03, 10.75, 10.31], [7.62, 4.05, 10.47], [3.81, 9.31, 10.7], [7.62, 9.36, 10.69], [3.81, 4.12, 10.47], [6.03, 8.11, 10.95], [5.38, 5.39, 10.98], [2.24, 5.39, 10.98], [1.6, 8.11, 10.95], [5.72, 1.35, 12.51], [1.91, 1.35, 12.51], [5.72, 6.74, 12.51], [1.91, 6.74, 12.51], [0.0, 2.7, 12.51], [3.81, 0.0, 12.51], [3.81, 7.63, 12.51], [0.0, 5.85, 12.51], [3.81, 3.16, 12.51], [0.0, 10.32, 12.51], [5.39, 5.39, 14.09], [6.05, 8.09, 14.09], [1.58, 8.09, 14.09], [2.23, 5.39, 14.09], [3.81, 9.44, 14.42], [0.0, 4.04, 14.42], [3.81, 4.04, 14.42], [0.0, 9.44, 14.42], [2.23, 2.7, 14.75], [1.58, 0.0, 14.75], [6.05, 0.0, 14.75], [5.39, 2.7, 14.75], [1.91, 6.74, 16.32], [5.72, 6.74, 16.32], [1.91, 1.35, 16.32], [5.72, 1.35, 16.32], [3.81, 8.09, 16.32], [0.0, 5.39, 16.32], [0.0, 2.23, 16.32], [3.81, 0.46, 16.32], [0.0, 8.55, 16.32], [3.81, 4.93, 16.32], [1.58, 0.0, 17.9], [2.23, 2.7, 17.9], [5.39, 2.7, 17.9], [6.05, 0.0, 17.9], [0.0, 4.04, 18.23], [3.81, 9.44, 18.23], [0.0, 9.44, 18.23], [3.81, 4.04, 18.23], [6.05, 8.09, 18.56], [5.39, 5.39, 18.56], [2.23, 5.39, 18.56], [1.58, 8.09, 18.56], [5.72, 1.35, 20.14], [1.91, 1.35, 20.14], [5.72, 6.74, 20.14], [1.91, 6.74, 20.14], [0.0, 2.7, 20.14], [3.81, 0.0, 20.14], [3.81, 7.63, 20.14], [0.0, 5.85, 20.14], [3.81, 3.16, 20.14], [0.0, 10.32, 20.14], [5.41, 5.41, 21.72], [6.05, 8.09, 21.69], [1.59, 8.1, 21.74], [2.28, 5.39, 21.65], [3.83, 9.31, 21.96], [7.64, 4.05, 22.15], [3.82, 4.09, 22.15], [7.61, 9.37, 22.05], [2.21, 2.73, 22.44], [1.6, -0.03, 22.41], [5.98, -0.03, 22.3], [5.4, 2.71, 22.4], [1.97, 6.74, 23.99], [5.71, 6.64, 23.88], [1.79, 1.31, 23.87], [5.79, 1.22, 23.84], [4.0, 8.32, 24.01], [7.66, 5.52, 23.87], [7.59, 2.17, 23.97], [3.79, 0.87, 24.21], [7.49, 8.55, 23.96], [3.83, 5.16, 23.92], [1.52, 0.11, 25.52], [6.09, 10.57, 25.22], [3.71, 9.77, 25.8], [0.15, 9.37, 25.83], [6.48, 8.31, 26.99], [1.85, 8.23, 25.72], [0.88, 3.07, 49.15], [6.69, 3.2, 49.65], [6.12, 2.39, 47.87], [1.67, 4.18, 47.84], [1.04, 3.29, 46.21], [6.75, 3.27, 46.23], [6.12, 2.39, 44.61], [1.66, 4.17, 44.61], [1.04, 3.29, 42.99], [6.75, 3.27, 42.99], [6.12, 2.39, 41.37], [1.66, 4.17, 41.37], [1.04, 3.29, 39.76], [6.75, 3.27, 39.76], [6.12, 2.39, 38.14], [1.66, 4.17, 38.14], [1.04, 3.29, 36.52], [6.75, 3.27, 36.52], [6.12, 2.39, 34.91], [1.66, 4.17, 34.91], [1.04, 3.29, 33.29], [6.75, 3.28, 33.3], [6.13, 2.38, 31.7], [1.67, 4.18, 31.67], [1.04, 3.31, 30.05], [6.75, 3.29, 30.08], [5.98, 2.2, 28.75], [1.61, 4.06, 28.22], [0.88, 8.46, 49.15], [6.69, 8.59, 49.65], [6.12, 7.78, 47.87], [1.67, 9.57, 47.84], [1.04, 8.68, 46.21], [6.75, 8.66, 46.23], [6.12, 7.78, 44.61], [1.66, 9.56, 44.61], [1.04, 8.68, 42.99], [6.75, 8.66, 42.99], [6.12, 7.78, 41.37], [1.66, 9.56, 41.37], [1.04, 8.68, 39.76], [6.75, 8.66, 39.76], [6.12, 7.78, 38.14], [1.66, 9.56, 38.14], [1.04, 8.68, 36.52], [6.75, 8.66, 36.52], [6.12, 7.78, 34.91], [1.66, 9.56, 34.91], [1.03, 8.68, 33.3], [6.74, 8.66, 33.27], [6.11, 7.78, 31.63], [1.66, 9.55, 31.67], [0.99, 8.63, 30.08], [6.71, 8.62, 29.96], [6.1, 7.74, 28.24], [1.59, 9.55, 28.39], [3.42, 1.27, 49.15], [1.61, 1.4, 49.65], [1.04, 0.59, 47.87], [4.21, 2.38, 47.84], [3.58, 1.49, 46.21], [1.66, 1.47, 46.23], [1.04, 0.59, 44.61], [4.21, 2.37, 44.61], [3.58, 1.49, 42.99], [1.66, 1.48, 42.99], [1.04, 0.59, 41.37], [4.21, 2.37, 41.37], [3.58, 1.49, 39.76], [1.66, 1.48, 39.76], [1.04, 0.59, 38.14], [4.21, 2.37, 38.14], [3.58, 1.49, 36.52], [1.66, 1.48, 36.52], [1.04, 0.59, 34.91], [4.21, 2.37, 34.91], [3.58, 1.49, 33.29], [1.67, 1.48, 33.3], [1.04, 0.58, 31.7], [4.22, 2.38, 31.67], [3.6, 1.49, 30.05], [1.69, 1.53, 30.1], [0.89, 0.44, 28.83], [4.16, 2.27, 28.24], [3.42, 6.67, 49.15], [1.61, 6.8, 49.65], [1.04, 5.98, 47.87], [4.21, 7.77, 47.84], [3.58, 6.88, 46.21], [1.66, 6.86, 46.23], [1.04, 5.98, 44.61], [4.21, 7.77, 44.61], [3.58, 6.88, 42.99], [1.66, 6.87, 42.99], [1.04, 5.98, 41.37], [4.21, 7.77, 41.37], [3.58, 6.88, 39.76], [1.66, 6.87, 39.76], [1.04, 5.98, 38.14], [4.21, 7.77, 38.14], [3.58, 6.88, 36.52], [1.66, 6.87, 36.52], [1.04, 5.98, 34.91], [4.21, 7.77, 34.91], [3.58, 6.88, 33.29], [1.66, 6.87, 33.3], [1.03, 5.98, 31.7], [4.2, 7.75, 31.66], [3.55, 6.87, 30.03], [1.64, 6.84, 30.05], [0.85, 5.73, 28.71], [4.12, 7.65, 28.27], [5.97, 10.26, 49.15], [4.15, 10.39, 49.65], [3.58, 9.58, 47.87], [6.75, 0.58, 47.84], [6.12, 10.48, 46.21], [4.2, 10.46, 46.23], [3.58, 9.58, 44.61], [6.75, 0.58, 44.61], [6.12, 10.48, 42.99], [4.21, 10.46, 42.99], [3.58, 9.58, 41.37], [6.75, 0.58, 41.37], [6.12, 10.48, 39.76], [4.21, 10.46, 39.76], [3.58, 9.58, 38.14], [6.75, 0.58, 38.14], [6.12, 10.48, 36.52], [4.21, 10.46, 36.52], [3.58, 9.58, 34.91], [6.75, 0.58, 34.91], [6.12, 10.47, 33.29], [4.21, 10.46, 33.3], [3.57, 9.56, 31.7], [6.75, 0.56, 31.67], [6.13, 10.45, 30.04], [4.22, 10.46, 30.08], [3.42, 9.32, 28.81], [6.73, 0.54, 28.29], [5.97, 4.87, 49.15], [4.15, 5.0, 49.65], [3.58, 4.18, 47.87], [6.75, 5.98, 47.84], [6.12, 5.08, 46.21], [4.2, 5.07, 46.23], [3.58, 4.19, 44.61], [6.75, 5.97, 44.61], [6.12, 5.08, 42.99], [4.21, 5.07, 42.99], [3.58, 4.19, 41.37], [6.75, 5.97, 41.37], [6.12, 5.08, 39.76], [4.21, 5.07, 39.76], [3.58, 4.19, 38.14], [6.75, 5.97, 38.14], [6.12, 5.08, 36.52], [4.21, 5.07, 36.52], [3.58, 4.19, 34.91], [6.75, 5.97, 34.91], [6.12, 5.09, 33.29], [4.21, 5.07, 33.3], [3.58, 4.19, 31.69], [6.74, 5.97, 31.66], [6.13, 5.09, 30.03], [4.22, 5.07, 30.05], [3.42, 3.95, 28.74], [6.66, 5.83, 28.24]], "largest_force_eV_per_A": 0.038}, "notes_on_the_results": {"warnings": ["La₂Zr₂O₇'s bare levels, and so the dipole, are those of its partly filled plane, and may be far from a real surface's. So may the line-up, where the crystals hardly bond."]}, "run_times": ["structure search with the learned potential PET-MAD and D3 (278 atoms): 1,585 s on 16 vCPUs (AMD EPYC).", "r²SCAN+rVV10 potentials and edges of a bulk crystal in our DFT code, 2 runs (2 to 22 atoms): 6 to 9 s each on 16 vCPUs (AMD EPYC, Intel Xeon).", "HSE06 band edges of a bulk crystal in our DFT code (22 atoms): 13 s on 60 vCPUs (AMD EPYC).", "HSE06 band edges of a bulk crystal in our DFT code (2 atoms): 7 s on 16 vCPUs (Intel Xeon).", "r²SCAN+rVV10 relaxation of a slab in our DFT code, 4 runs (110 to 278 atoms): 86 to 2,228 s each on 16 vCPUs (AMD EPYC, Intel Xeon).", "r²SCAN+rVV10 single point of a slab in our DFT code, 3 runs (110 to 278 atoms): 73 to 498 s each on 16 vCPUs (AMD EPYC)."]}